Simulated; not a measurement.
{"reaction": "InFI2 + HI → InI3 + HF", "what": "Protolysis in the gas: the I of HI takes the place of F on In, and that leaves with its H.", "about": "One reaction of two uncharged molecules in the gas. The first is a precursor for atomic layer or chemical vapour deposition, a fragment of one or the product of its earlier exchanges, and the other a co-reactant, etchant, by-product or radical that it may meet. Such reactions run where doses overlap, and are only analogues of those on a surface. The reaction was listed by rule, so the same pair may react faster in another way, and its molecules may never have been made. Each is taken as a monomer, though some, such as BH3 and many of Al's, dimerise. Formulas show which atoms are joined, and no multiple bonds.", "method": {"program": "PySCF 2.15.1, in Gaussian basis sets with density fitting. Elements beyond Kr have scalar-relativistic core potentials, and lighter ones no relativity.", "search": "The learned potential OrbMol-v2 searched each molecule's shapes, conformers and spins. It sought the path from random guesses with the bonds half made, and by drawing the free molecules together, and followed each saddle down on both sides. Isomers of one complex are taken to interconvert freely.", "structures": "The lowest few forms of each molecule and the lowest path's saddles were relaxed in ωB97X-D3(BJ), in def2-TZVP with def2-SVP on C and H. So were that path's intermediates, and the reactants' complex and the deepest one where the potential binds them by over 34 kJ/mol, in one whole spin. That functional also gave the harmonic vibrations (by finite differences), the dipoles, the Mayer bond orders and the Hirshfeld charges, whose free atoms are spherical, spin-restricted Hartree–Fock ones.", "energies": "Single points on those structures in def2-TZVPD, with no counterpoise correction. ωB97M-V is the main method, and each molecule has the spin that is lowest in it. Open shells are unrestricted, and so is a singlet saddle, pair's complex or molecule with a partly filled d shell, where ωB97X-D3(BJ) finds that lower. Those states were tested for stability only in that functional, from which the others start. The d⁰ molecules of Cr, Ru and Os were tested too, unless a doubt says otherwise, but are taken as open shells only where all four functionals prefer that by 8 kJ/mol or more, since exact exchange favours it. Other singlet molecules are restricted and untested. r²SCAN has no exact exchange, and usually puts barriers too low. Spin–orbit coupling is left out, but for the levels of free O, OH and halogen atoms, which are from separate first-order PBE0 runs in our DFT code.", "CCSD(T)": "On restricted Hartree–Fock orbitals with a frozen core, in def2-TZVPP, plus MP2's change on going to def2-QZVPP. It isn't extrapolated to a complete basis. Transition metals' outer s and p shells, and the d shells of Ga to Br and In to I, are correlated in these valence bases with no counterpoise correction, which overbinds their saddles and complexes (by up to 26 kJ/mol, or 39%, in a few tests in MP2).", "thermal_terms": "Ideal gases at 1 bar, of rigid rotors with unscaled harmonic vibrations, each in one conformer. The entropy of modes under about 100 cm⁻¹ is damped by Grimme's formula. All the methods share these terms.", "rates": "Transition-state theory from the free reactants over each saddle, with Eckart's tunnelling. That is in series with their meeting, as hard spheres 5 Å across, and with the products' parting, by detailed balance with such a meeting (or for a single product, with its falling apart at kT/h). They're forward rates, in the limit of high pressure, with any complex in a steady state. An error of 10 kJ/mol changes one eightfold at 300 °C. The shared entropies' error can be tenfold too, and isn't in the spread."}, "known_errors": ["Against measurements on small molecules, ωB97M-V missed three of our five marks. Its reaction enthalpies are off by 7 kJ/mol on average (8%) in 27 cases with no transition metal, which passed, and by 20 (24%) in 14 with one, which missed. Its 16 rates of abstraction are off threefold on average, which passed. Its 12 other rates are off twentyfold, and their changes between like cases by 106%, which missed. The worst are its only two of transition metals: Ti(NMe2)4 with NH3 is ten million times too slow, for no known reason, and Fe(CO)4 with H2, which changes spin, 20,000 times too fast. Its 20 activation energies are off by 7 kJ/mol (42%), which missed. In that order CCSD(T), which lacks that Ti case, is off by 6%, 16%, elevenfold, eightfold and 21%. Four more cases have no calculated rate. Nearly all the rates are of silanes and germanes, and none is of Mo, W, Ru, Rh or Ir, nor of an exchange between centres, a silylation, an addition to an oxo or a transfer of O.", "In 47 random cases with a rate, most of them small, a separate search from other random starts gave one over ten times higher in 1 (2%), by 300,000 times, and over ten times lower in 2.", "DFT refines only the potential's lowest saddle for a stage, unless that fails. "], "molecules": {"InFI2": {"spin": "singlet", "reacting_bonds": ["In–F 1.94 Å, order 0.86"], "charges_e": ["In +0.58"], "dipole_D": 1.93, "symmetry_number": 2}, "HI": {"spin": "singlet", "reacting_bonds": ["H–I 1.61 Å, order 0.99"], "dipole_D": 0.51, "symmetry_number": 1}, "InI3": {"spin": "singlet", "reacting_bonds": ["In–I 2.60 Å, order 1.11"], "charges_e": ["In +0.42"], "dipole_D": 0.01, "symmetry_number": 6}, "HF": {"spin": "singlet", "reacting_bonds": ["H–F 0.93 Å, order 0.97"], "dipole_D": 1.9, "symmetry_number": 1}}, "reaction_enthalpy_at_298_K_kJ_mol": {"ωB97M-V": -77.0, "PW6B95-D3(BJ)": -83.1, "PBE0-D3(BJ)": -87.9, "r²SCAN-D4": -73.8, "CCSD(T)": -85.6, "range": "14.1 kJ/mol, 17% of their mean size", "signs": "agree"}, "of_which_zero_point_kJ_mol": 7.2, "reaction_entropy_at_298_K_J_mol_K": -19.3, "ωB97M-V_reaction_free_energy_at_1_bar_kJ_mol": {"100 °C": -69.4, "200 °C": -67.0, "300 °C": -64.6, "400 °C": -62.1}, "paths": [{"whole_spin": "singlet", "tries": 64, "path": "The lowest found. A lower one may exist.", "stages": [{"no_barrier": "On the potential the free reactants can fall together into the products' complex with no barrier. ωB97X-D3(BJ) single points at 20 places on that approach, from +1 to -142 kJ/mol over those molecules in their lowest spins, show none over 4 kJ/mol, though one between two of them wouldn't show, and that functional and basis tend to bind more than ωB97M-V does."}], "lowest_complexes_found": [{"what": "the products' complex", "enthalpy_over_the_free_reactants_at_298_K_kJ_mol": {"ωB97M-V": -109.1, "PW6B95-D3(BJ)": -109.6, "PBE0-D3(BJ)": -115.8, "r²SCAN-D4": -106.9, "range": "8.9 kJ/mol, 8% of their mean size", "signs": "agree"}, "entropy_at_298_K_J_mol_K": -130.5, "parting": ["In–F 2.47 Å, order 0.19", "H–I 2.74 Å, order 0.07"], "forming": ["In–I 2.64 Å, order 0.98", "H–F 0.94 Å, order 0.89"], "charge_on_the_first_reactants_atoms_e": -0.04}, {"what": "the reactants' complex", "enthalpy_over_the_free_reactants_at_298_K_kJ_mol": {"ωB97M-V": -32.7, "PW6B95-D3(BJ)": -31.5, "PBE0-D3(BJ)": -34.2, "r²SCAN-D4": -33.3, "range": "2.7 kJ/mol, 8% of their mean size", "signs": "agree"}, "entropy_at_298_K_J_mol_K": -125.6, "parting": ["In–F 1.97 Å, order 0.78", "H–I 1.61 Å, order 0.95"], "forming": ["In–I 2.97 Å, order 0.37", "H–F 2.48 Å, order 0.00"], "charge_on_the_first_reactants_atoms_e": -0.27}]}], "rates": {"no_saddle": "The methods enter only by the reaction's free energy, so their agreement says nothing of the rate's error.", "°C": [100, 200, 300, 400], "log10_rate_constant_cm3_per_molecule_and_s": {"hard spheres": [-9.6, -9.6, -9.6, -9.5]}, "ωB97M-V_log10_chance_per_collision": [0.0, 0.0, 0.0, 0.0], "ωB97M-V_limited_at_300_°C_by": "the reactants' meeting, so this is only a ceiling, and the need to line up can make the real rate far lower"}, "run_times": ["search over shapes, conformers and spins, with the learned potential OrbMol-v2, 4 runs (2 to 4 atoms): 7 to 14 s each on 4 vCPUs (AMD EPYC, Intel Xeon).", "ωB97X-D3(BJ) relaxations and vibrations, and single points in four functionals, in PySCF, 2 runs (4 atoms): 105 to 107 s each on 8 vCPUs (AMD EPYC).", "ωB97X-D3(BJ) relaxations and vibrations, and single points in four functionals, in PySCF, 2 runs (2 atoms): 10 to 11 s each on 4 vCPUs (AMD EPYC).", "search for a reaction's path, with the learned potential OrbMol-v2 (6 atoms): 177 s on 16 vCPUs (AMD EPYC).", "ωB97X-D3(BJ) single points along a path, in PySCF (6 atoms): 412 s on 8 vCPUs (AMD EPYC).", "ωB97X-D3(BJ) relaxation of a complex, its vibrations, and single points in four functionals, in PySCF, 2 runs (6 atoms): 658 to 688 s each on 8 vCPUs (AMD EPYC).", "CCSD(T) in a triple-zeta basis, and MP2 in that and a quadruple-zeta one, in PySCF, 2 runs (4 atoms): 259 to 901 s each on 8 vCPUs (AMD EPYC, Intel Xeon).", "CCSD(T) in a triple-zeta basis, and MP2 in that and a quadruple-zeta one, in PySCF, 2 runs (2 atoms): 4 to 5 s each on 4 vCPUs (AMD EPYC)."]}